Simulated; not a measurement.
{"property": "segregation of a dopant, solute or vacancy to a planar fault", "host": "InN", "host_structure": "wurtzite", "fault": "I2 stacking fault on (0 0 0 1)", "guest": "Be on a site of In, at a charge of −1", "series": ["Guests on sites of In at the I2 stacking fault on (0 0 0 1) in wurtzite InN"], "definition": "A segregation energy is that of the cell with the guest at a site, less that with it at the reference, 11.1 Å from the fault's middle. A negative one means that the fault binds the guest. The cell has a uniform background of opposite charge, and no free carriers. The record is for this charge alone, which needn't be the stable one. The fault is polar: in r²SCAN an electron's potential energy steps by −0.19 eV across it, as the height rises towards the cation face. So a negative guest lies 0.190 eV higher anywhere below the fault, until free carriers screen the step. Its energies are shifted to count from the crystal on the other side, with the repeated cell's own field taken out. Every method takes r²SCAN's step, so they agree more than they otherwise would.", "method": "r²SCAN, with plane waves and PAW, in a fixed periodic cell of 192 sites, in which the faults lie 23 Å apart and the guest 12.3 Å from its images. The learned potential PET-MAD, which knows no charge, relaxed 24 starts, with the guest or its neighbours pushed off each site. r²SCAN relaxed every atom, from each ideal site, shaken and without symmetry. The plane waves faded out smoothly about a cutoff of 510 eV, with Gaussian smearing of 0.01 eV, and energies are taken to zero width. The k-mesh was 2×2×1, shifted off Γ. The DFT code's search for lower electronic states ran on each final structure, and included magnetic ones. HSE06 and PBEsol repeated the main sites as single points on r²SCAN's structures, at 480 and 480 eV. The structures were scaled by 0.998 for PBEsol, which brings the pure host to that functional's own volume. There is no spin–orbit coupling, and no vibration or temperature. Neighbours are listed out to 2.64 Å, or to 1.22 times the nearest one's distance if that is more.", "known_errors": "No segregation energy has been checked against a measurement. Wider or longer cells moved ten guests' energies by 0.003 eV (3%) on average, and at most by 0.019. A search with about three times the starts, and harder shakes, changed one of 32 cases drawn at random by over 0.01 eV: an interstitial H, by 0.08. None of those guests had a lone pair.", "segregation_energy_on_the_site_nearest_the_fault's_middle_eV": {"r2SCAN": 0.119, "HSE06": 0.128, "PBEsol": 0.112}, "agreement": "The methods agree on the sign. They span 0.016, or 13% of their mean size.", "lowest_site_near_the_fault": {"height_ang": 3.22, "segregation_energy_eV": {"r2SCAN": 0.011, "HSE06": 0.01, "PBEsol": 0.017}}, "sites": [{"height_ang": 0.35, "segregation_energy_eV": {"r2SCAN": 0.119, "HSE06": 0.128, "PBEsol": 0.112}, "r2SCAN": {"without_the_guest": {"stacking": "cubic", "neighbours_ang": "3 N at 2.166, 1 N at 2.174", "bader_charge_e": 1.54}, "neighbours_ang": "1 N at 1.869, 3 N at 1.885", "move_off_the_site_ang": 0.02, "bader_charge_e": 1.74, "gap_on_a_mesh_that_misses_the_band_edges_eV": 1.13}}, {"height_ang": -2.53, "segregation_energy_eV": {"r2SCAN": 0.202, "HSE06": 0.212, "PBEsol": 0.189}, "r2SCAN": {"without_the_guest": {"stacking": "cubic", "neighbours_ang": "3 N at 2.164, 1 N at 2.174", "bader_charge_e": 1.55}, "neighbours_ang": "1 N at 1.871, 3 N at 1.883", "move_off_the_site_ang": 0.02, "bader_charge_e": 1.74, "gap_on_a_mesh_that_misses_the_band_edges_eV": 1.06}}, {"height_ang": 3.22, "segregation_energy_eV": {"r2SCAN": 0.011, "HSE06": 0.01, "PBEsol": 0.017}, "r2SCAN": {"without_the_guest": {"stacking": "hexagonal", "neighbours_ang": "4 N at 2.165", "bader_charge_e": 1.54}, "neighbours_ang": "1 N at 1.855, 3 N at 1.889", "move_off_the_site_ang": 0.03, "bader_charge_e": 1.74, "gap_on_a_mesh_that_misses_the_band_edges_eV": 1.15}}, {"height_ang": -5.39, "segregation_energy_eV": {"r2SCAN": 0.19}, "r2SCAN": {"without_the_guest": {"stacking": "hexagonal", "neighbours_ang": "3 N at 2.163, 1 N at 2.168", "bader_charge_e": 1.55}, "neighbours_ang": "1 N at 1.856, 3 N at 1.887", "move_off_the_site_ang": 0.03, "bader_charge_e": 1.74, "gap_on_a_mesh_that_misses_the_band_edges_eV": 1.02}}, {"height_ang": 8.95, "segregation_energy_eV": {"r2SCAN": 0.0}, "r2SCAN": {"without_the_guest": {"stacking": "hexagonal", "neighbours_ang": "3 N at 2.163, 1 N at 2.168", "bader_charge_e": 1.55}, "neighbours_ang": "1 N at 1.857, 3 N at 1.887", "move_off_the_site_ang": 0.03, "bader_charge_e": 1.74, "gap_on_a_mesh_that_misses_the_band_edges_eV": 1.06}}, {"height_ang": -11.12, "role": "the reference", "stands_at_eV": 0.19, "r2SCAN": {"without_the_guest": {"stacking": "hexagonal", "neighbours_ang": "3 N at 2.163, 1 N at 2.168", "bader_charge_e": 1.55}, "neighbours_ang": "1 N at 1.856, 3 N at 1.887", "move_off_the_site_ang": 0.03, "bader_charge_e": 1.74, "gap_on_a_mesh_that_misses_the_band_edges_eV": 1.03}}], "clean_fault_r2SCAN": {"energy_mJ_per_m2": 83.4, "expansion_along_the_normal_ang": 0.038, "volume_for_each_site_ang3": 15.62}, "perfect_crystal_r2SCAN": {"space_group": "P6_3mc (186)", "unstrained_cell_to_which_the_indices_refer": {"a_ang": 3.548, "b_ang": 3.548, "c_ang": 5.722, "alpha": 90.0, "beta": 90.0, "gamma": 120.0}, "bulk_modulus_at_fixed_shape_and_sites_GPa": 140, "unstrained_gap_eV": 0.08}, "structures_r2SCAN": {"about": "The atoms are those nearest the guest, in Å from it, with z along the fault's normal.", "cell_ang": [[10.643, -6.145, 0.0], [0.0, 12.289, 0.0], [-1.774, -1.024, 22.926]], "at_a_height_of_0.35_ang": ["Be 0.000 0.000 0.000", "N 0.001 0.000 1.869", "N -1.541 -0.890 -0.619", "N 0.001 1.781 -0.619", "N 1.543 -0.890 -0.619", "In -1.710 0.988 2.764", "In 0.001 -1.975 2.764", "In 1.712 0.988 2.763", "In -1.721 -0.994 -2.786", "In 0.001 1.989 -2.786", "In 1.723 -0.994 -2.786", "In -3.442 -0.005 -0.023", "In -1.726 -2.979 -0.023", "In 1.727 -2.979 -0.023", "In -1.716 2.985 -0.023", "In 1.718 2.985 -0.023", "In 3.444 -0.005 -0.023"], "at_the_reference": ["Be 0.000 0.000 0.000", "N -0.001 -0.001 1.856", "N 1.542 0.891 -0.621", "N -0.001 -1.783 -0.620", "N -1.545 0.891 -0.621", "In 1.710 0.988 2.738", "In -0.001 -1.977 2.738", "In -1.713 0.988 2.738", "In 1.718 0.993 -2.786", "In -0.001 -1.985 -2.785", "In -1.721 0.993 -2.786", "In 3.444 0.000 -0.035", "In 1.722 2.984 -0.035", "In 1.722 -2.984 -0.035", "In -1.724 -2.984 -0.035", "In -3.446 -0.001 -0.035", "In -1.724 2.984 -0.035", "N -0.001 0.000 -3.620"]}, "run_times": ["r²SCAN relaxation of the perfect crystal, in the DFT code (4 atoms): 14 s on 8 vCPUs (AMD EPYC).", "r²SCAN relaxation of a fault, with single points of it and of the perfect crystal, in the DFT code, 2 runs (16 to 36 atoms): 78 to 188 s each on 16 vCPUs (AMD EPYC).", "a search of a guest's sites and forms on the learned potential PET-MAD (192 atoms): 117 s on 16 vCPUs (AMD EPYC).", "r²SCAN runs of the wide cell without a guest, in the DFT code, 2 runs (192 atoms): 46 to 160 s each on 16 vCPUs (AMD EPYC, Intel Xeon).", "r²SCAN relaxation and single point of a guest at one site, in the DFT code, 6 runs (192 atoms): 281 to 1,203 s each on 16 vCPUs (AMD EPYC, Intel Xeon).", "HSE06 single points on r²SCAN's structures, in the DFT code (192 atoms): 94 s on one H100.", "PBEsol search for the perfect crystal's volume, in the DFT code (4 atoms): 5 s on 8 vCPUs (AMD EPYC).", "PBEsol single points on r²SCAN's structures, in the DFT code, 4 runs (192 atoms): 287 to 385 s each on 16 vCPUs (AMD EPYC 9755, Intel Xeon 6975P-C)."]}